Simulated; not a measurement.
{"title": "A radical breaks one of a surface atom's bonds (the etchant: H; the surface: diamond(111), with one H on each top C atom; the site: 1; the bond: to *C (a back bond); the atom's end groups: H₃; the atom's bonds to the solid: 1; the atom that the radical attacks: the reacting one; the earlier steps: 2 × H₂)", "sort": "a radical breaks one of a surface atom's bonds", "series": [{"series": "A radical breaks one of a surface atom's bonds (the etchant: H; the atom's end groups: H₃; the atom's bonds to the solid: 1; the atom that the radical attacks: the reacting one; the earlier steps: 2 × H₂; the kind of bond: one to the solid)", "what_changes": "the surface and its site", "here": "diamond(111), with one H on each top C atom; site 1; (*C)CH₃; bond to *C (a back bond)"}, {"series": "A radical breaks one of a surface atom's bonds (the etchant: H; the surface: diamond(111), with one H on each top C atom; the site: 1; the atom's end groups at first: H; the atom that the radical attacks: the reacting one; the kind of bond: one to the solid; the earlier steps' gas: H₂)", "what_changes": "the number of earlier steps on that atom", "here": "2, (*C)CH₃, bond to *C (a back bond)"}], "method": "The structures were to be converged with r²SCAN+rVV10 on a slab, in VASP 6.6.1, after any search for them with a learned potential.", "no_result": "The step wasn't searched, since the product of the earlier step (*C)₂CH₂ + H₂(g) → (*C)CH₃ + *CH rearranged as it relaxed. ", "run_times": ["search for the lowest product with the learned potential PET-MAD and D3(BJ), 3 runs (130 to 132 atoms): 200 to 552 s each on 16 vCPUs (AMD EPYC, Intel Xeon).", "r²SCAN+rVV10 relaxation in VASP, with the learned potential PET-MAD choosing the steps, 5 runs (128 to 132 atoms): 259 to 496 s each on 32 vCPUs (AMD EPYC).", "r²SCAN+rVV10 single point in VASP, after a rough start in RPBE, 5 runs (128 to 132 atoms): 220 to 363 s each on 32 vCPUs (AMD EPYC, Intel Xeon).", "r²SCAN+rVV10 relaxation of a molecule in VASP, with the learned potential PET-MAD choosing the steps (2 atoms): 75 s on 8 vCPUs (AMD EPYC).", "r²SCAN+rVV10 single point of a molecule in VASP, after a rough start in RPBE (2 atoms): 89 s on 8 vCPUs (AMD EPYC)."]}